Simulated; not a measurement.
{"material": "amorphous Si₆₂Al₃₈ oxynitride with 18% N", "family": "silicate, aluminate and oxynitride glasses", "design": {"Al": 38, "Mg": 0, "Sr": 0, "La": 0, "Y": 0, "Sc": 0, "Ta": 0, "Ti": 0, "nitrogen": 18}, "nominal_atomic_percent": {"Si": 23.3, "Al": 14.28, "O": 51.18, "N": 11.23}, "method": "One small cell of this glass, which a learned potential quenched from the melt. r²SCAN in the DFT code relaxed the atoms without spin, in a cell whose volume the potential had set, and HSE06 was run on the result. A gap lies between a cell's highest filled and lowest empty levels at Γ, so tail and defect states count. The formation energy is from the elements' crystals and O₂ and N₂ molecules, with no correction. The quench is many orders of magnitude faster than any real melt's, and the glass has no hydrogen or pores, so a deposited film may be denser or lighter. This composition may crystallise, unmix or lose nitrogen when it is really melted.", "check_against_measurements": "None of these values has been checked against measurements.", "atoms_in_the_cell": {"Al": 11, "N": 9, "O": 41, "Si": 19}, "shows_crystalline_order": false, "formation_energy_ev_per_atom": -2.568, "r2scan_gap_ev": 3.408, "hse06_gap_ev": 4.353, "relaxation": {"converged": true, "steps": 5, "energy_change_ev": -0.111, "largest_force_left_ev_per_angstrom": 0.041}, "structure_from_the_learned_potential": {"cubic_cell_side_angstrom": 10.111, "positions_angstrom": {"Al": [[2.863, 3.93, 1.666], [3.528, 0.568, 3.5], [4.197, 8.477, 8.759], [1.329, 9.634, 1.35], [8.589, 5.631, 2.689], [9.906, 1.747, 9.964], [8.737, 5.453, 8.032], [4.756, 9.07, 5.826], [0.606, 6.055, 5.422], [1.381, 4.175, 7.176], [7.85, 5.049, 5.243]], "N": [[9.645, 5.931, 9.588], [4.368, 5.971, 7.077], [0.858, 7.981, 0.86], [8.115, 1.968, 0.084], [9.116, 4.192, 1.652], [4.211, 9.173, 4.144], [5.762, 2.512, 8.694], [7.416, 5.93, 6.81], [1.768, 5.294, 1.088]], "O": [[10.087, 5.21, 6.867], [8.07, 3.961, 8.482], [7.869, 1.607, 7.464], [0.609, 3.28, 9.753], [1.343, 2.597, 6.598], [6.386, 3.694, 0.982], [7.616, 2.229, 2.794], [8.766, 8.478, 9.513], [2.395, 4.741, 8.428], [8.472, 9.287, 7.059], [7.703, 0.737, 4.984], [3.259, 1.689, 4.805], [4.713, 4.978, 9.616], [9.918, 1.8, 3.972], [1.887, 2.778, 2.496], [3.398, 8.74, 7.121], [2.477, 0.207, 0.241], [5.799, 0.264, 6.839], [4.675, 0.159, 9.303], [8.561, 7.067, 1.737], [4.406, 0.797, 1.986], [5.911, 7.837, 5.858], [0.003, 0.561, 8.77], [1.617, 0.102, 6.067], [3.828, 2.675, 0.371], [1.808, 0.21, 2.988], [5.697, 7.684, 8.456], [3.533, 1.495, 7.384], [3.132, 7.747, 1.964], [1.22, 7.648, 5.581], [3.308, 6.718, 4.433], [7.034, 5.135, 3.52], [2.148, 5.021, 5.706], [4.893, 4.78, 4.814], [0.816, 8.452, 7.926], [0.191, 0.965, 1.427], [3.199, 7.101, 9.504], [5.34, 6.846, 2.929], [8.1, 3.337, 5.204], [9.34, 5.768, 4.345], [4.361, 4.475, 2.338]], "Si": [[8.318, 2.086, 4.246], [2.416, 1.524, 6.156], [0.205, 4.661, 0.44], [7.539, 0.372, 6.529], [5.382, 5.254, 3.301], [5.239, 3.515, 9.984], [7.855, 3.025, 1.38], [9.552, 9.257, 8.327], [3.832, 0.972, 0.528], [7.513, 2.527, 8.721], [0.876, 1.597, 2.812], [3.691, 5.602, 5.545], [5.999, 6.795, 7.089], [3.663, 5.66, 8.6], [1.738, 8.727, 6.629], [9.432, 7.351, 0.397], [2.177, 6.932, 0.889], [4.974, 1.215, 7.98], [4.029, 7.715, 3.354]]}}, "structure_relaxed_by_dft": {"cubic_cell_side_angstrom": 10.111, "positions_angstrom": {"Al": [[2.856, 3.955, 1.696], [3.509, 0.58, 3.493], [4.209, 8.455, 8.753], [1.298, 9.643, 1.343], [8.598, 5.625, 2.691], [9.9, 1.744, 9.947], [8.72, 5.468, 8.035], [4.737, 9.067, 5.813], [0.611, 6.041, 5.429], [1.374, 4.174, 7.194], [7.874, 5.048, 5.255]], "N": [[9.639, 5.936, 9.582], [4.385, 5.994, 7.081], [0.865, 7.984, 0.844], [8.12, 1.953, 0.083], [9.104, 4.186, 1.638], [4.191, 9.19, 4.136], [5.77, 2.501, 8.694], [7.431, 5.964, 6.799], [1.743, 5.295, 1.104]], "O": [[10.08, 5.193, 6.872], [8.029, 3.989, 8.506], [7.897, 1.62, 7.466], [0.579, 3.287, 9.721], [1.334, 2.582, 6.637], [6.382, 3.661, 0.973], [7.598, 2.233, 2.809], [8.76, 8.485, 9.524], [2.408, 4.749, 8.421], [8.472, 9.286, 7.069], [7.715, 0.739, 4.99], [3.221, 1.712, 4.794], [4.739, 4.971, 9.601], [9.922, 1.818, 3.968], [1.895, 2.773, 2.486], [3.393, 8.728, 7.122], [2.448, 0.229, 0.237], [5.812, 0.258, 6.842], [4.653, 0.151, 9.307], [8.605, 7.067, 1.752], [4.391, 0.811, 1.982], [5.886, 7.836, 5.819], [0.018, 0.559, 8.75], [1.611, 0.097, 6.068], [3.817, 2.67, 0.344], [1.796, 0.215, 2.971], [5.737, 7.726, 8.432], [3.559, 1.477, 7.35], [3.158, 7.715, 1.973], [1.22, 7.64, 5.571], [3.322, 6.734, 4.458], [7.044, 5.109, 3.521], [2.158, 4.998, 5.706], [4.907, 4.799, 4.828], [0.787, 8.43, 7.915], [0.177, 0.98, 1.421], [3.225, 7.089, 9.507], [5.357, 6.842, 2.968], [8.123, 3.334, 5.218], [9.359, 5.745, 4.339], [4.36, 4.478, 2.36]], "Si": [[8.322, 2.092, 4.249], [2.398, 1.518, 6.16], [0.181, 4.656, 0.421], [7.561, 0.387, 6.542], [5.4, 5.254, 3.32], [5.229, 3.495, 9.985], [7.858, 3.008, 1.387], [9.546, 9.256, 8.337], [3.811, 0.972, 0.532], [7.523, 2.536, 8.733], [0.867, 1.603, 2.798], [3.691, 5.605, 5.555], [6.016, 6.822, 7.066], [3.678, 5.655, 8.588], [1.719, 8.715, 6.627], [9.428, 7.349, 0.388], [2.174, 6.931, 0.905], [4.982, 1.207, 7.985], [4.045, 7.711, 3.371]]}}, "run_times": ["a learned potential's quench at 7 K/ps in LAMMPS, 4 melts to a run, 4 runs (399 to 402 atoms): 4,733 to 5,206 s each on 4 vCPUs (AMD EPYC).", "a learned potential's quench of 6 small cells in LAMMPS (80 atoms): 281 s on 4 vCPUs (AMD EPYC).", "r²SCAN relaxation, 6 runs (77 to 82 atoms): 11 to 20 s each on 16 vCPUs (AMD EPYC).", "r²SCAN single point, 6 runs (77 to 82 atoms): 5 to 7 s each on 16 vCPUs (AMD EPYC).", "HSE06 single point, 6 runs (77 to 82 atoms): 11 to 15 s each on 16 vCPUs (AMD EPYC)."]}